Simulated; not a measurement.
{"material": "I4₁md TaP(001) on P2₁ HfZrO₄(001) [ferroelectric hafnia (100)]", "family": "metals on semiconductors and insulators", "design": {"substrate": "HfZrO4 P2_1", "film": "TaP", "fit": 1}, "method": "One abrupt interface between two stoichiometric slabs in vacuum, at 0 K, with the film strained to the substrate. The bulk runs that line the slabs up are on that build too, but HSE06's edges are from an earlier one, and keep the places that they have there against the middle of r²SCAN+rVV10's gap. Indices are on the axes of each space group's standard setting. Each crystal was relaxed beforehand in r²SCAN+rVV10 in VASP. The learned potential PET-MAD ranked its faces and endings, and with D3 chose the arrangement, and but for magnetic metals and some other magnets set the film's thinning and inner displacements and each slab's far face, which DFT holds as they are. On earlier builds of our DFT code (PAW, 480 eV, dipole correction), r²SCAN+rVV10 first relaxed up to 6 Å on each side of the interface, and the same atoms of each slab alone, for up to three pairs of endings. The reported pair is the one that then had the highest work of separation less the cost of its two cuts, which is the potential's less what the bare slabs gain in DFT. The (001) of TaP is cut with its metal outermost. Wherever its bare slab's outer plane isn't yet wholly of P, the method starts that slab again with its outer bilayer slid and turned over, so that each Ta lies over an atom of P in the next bilayer, and each P over one of Ta. The film is then joined to the substrate again. PET-MAD, with D3, tries 48 placings of the two relaxed slabs as rigid bodies, though not with the film mirrored, which would differ here, and r²SCAN+rVV10 relaxes the best. That cell ends 1.07 J/m² above the first, so the first is reported. In the reported joined cell, TaP's outer plane is still wholly of Ta. The other bare slab is the search's own, and may not be its lowest. Band edges are those of the unstrained bulk crystals in HSE06, plus any spin–orbit shift, lined up by the atoms' potentials in each slab's middle, and followed to the interface along any field there. The spin–orbit shifts of HfZrO₄ are from r²SCAN in VASP.", "check_against_measurements": {"summary": "The barriers were compared with published measurements on 249 pairs, whatever face was measured and with a pair's two barriers related by its measured gap, and were 0.45 eV off for electrons and 0.53 for holes (root mean square), with the largest misses on wide gaps. Their differences between two substrates under one metal beat predicting none, though for electrons only narrowly without the gaps of over 5 eV, but those between two metals on one substrate didn't: they were 0.44 eV off against 0.38, though 70% of those measured at 0.2 eV or more had the right sign. The works were compared with those of 62 pairs, mostly from liquid drops on ceramics or glass and then raised by 28% (the median by which the solid metals' calculated surface energies exceed their liquids' measured surface tensions), and were 0.76 J/m² too high on average, most of all on nitrides, SiC and diamond, and their differences were worse than predicting none (1.04 against 0.54 J/m²). The dipole is unchecked. Where two metals' barriers were calculated to differ by 0.65 eV or more, the measured difference was typically a third of that, so a ranking of metals is the calculation's, and may not hold in real contacts. The 25 electron barriers that were calculated at 0.6 eV or less, with 1.5 eV or more for holes, were 0.5 eV too low on average. About a fifth of the library was added after this comparison: most of its magnets, ordered alloys and semimetals, every crystal of over 24 atoms, and those with Pr, Nd or a noble gas. Eleven electron barriers with those metals, seven of them Cr's, were then 0.77 eV off, or 0.43 without Cr on BN, which was 2.2 eV too low. Three more were stopped unfinished.", "properties": {"electron barrier": {"bar": "missed, with an error in a change of substrate of 0.63 eV, against a bar of 0.40 and 1.31 for predicting no change", "least_change_taken_as_resolved": "0.65 eV"}, "hole barrier": {"bar": "missed, with an error in a change of substrate of 0.80 eV, against a bar of 0.40 and 1.71 for predicting no change", "least_change_taken_as_resolved": "0.8 eV"}}, "failed": {"a barrier's change between two metals on one substrate": "an error of 0.44 eV, against a bar of 0.40 and 0.38 for predicting no change", "work of separation": "an error in a change of 1.04 J/m², against a bar of 0.45 and 0.54 for predicting no change"}}, "known_limit": "Against measurements of liquid metals on crystals with a gap, this method's works of separation did worse than predicting no change. They are those of ideal, clean faces, and can be many times the measured ones, above all on diamond, SiC and nitrides.", "warnings": ["Under this face, HfZrO₄'s ordered cell has planes with unlike shares of Hf and Zr, where a random alloy's are alike. So its bare levels and the values belong to this ordering and ending, and needn't be the alloy's.", "HfZrO₄ is a small ordered cell, which stands for a crystal whose mixed atoms are usually disordered. Its gap and band edges may differ from a random one's by a few tenths of an eV.", "Nothing tests how far the two crystals would react in time, or whether this interface could be grown. Other faces, endings or oxygen contents can give very different values."], "caution": "Some of these results are doubtful; see the notes after them.", "substrate": {"formula": "HfZrO4", "space_group": "P2_1", "lattice_lengths_A": [5.039, 5.06, 5.247], "face": "(001)", "cells_in_the_ending": 1, "outer_planes_before_relaxing": "O, O at 0.5 Å, Zr at 1.1 Å, Zr at 1.4 Å (the cut goes through a plane of O₂, and leaves it partly filled, with O)", "on_the_relaxed_bare_face": "each element's outermost atom lies at a depth of 0.0 Å for O, 0.9 Å for Zr and 3.5 Å for Hf", "hse06_gap_eV": 5.7, "r2scan_rvv10_gap_without_spin_orbit_coupling_eV": 4.59, "spin_orbit_coupling_included": true, "bare_ionisation_energy_eV": 8.49, "bare_electron_affinity_eV": 2.79}, "film": {"formula": "TaP", "space_group": "I4_1md", "lattice_lengths_A": [3.318, 3.318, 11.35], "face": "(001)", "cells_in_the_ending": 1, "outer_planes_before_relaxing": "Ta, P at 0.9 Å, Ta at 2.8 Å", "on_the_relaxed_bare_face": "each element's outermost atom lies at a depth of 0.0 Å for P and 1.0 Å for Ta", "note": "The lattice lengths are the unstrained crystal's, and the bare levels the strained film's.", "bare_work_function_eV": 4.44}, "fit": "5 cells of TaP(001) on 2 of HfZrO₄(001), with [2-10] along [110], in 51.0 Å² and 146 atoms; the film is strained by −3.5% and −3.9% in the plane and +3.8% along its normal", "values": {"electron_barrier_eV": 1.79, "hole_barrier_eV": 3.91, "work_of_separation_J_per_m2": 1.7, "shortest_distance_across_A": 1.98, "interface_dipole_eV": -0.14}, "standard_errors": {"electron_barrier_eV": 0.11, "hole_barrier_eV": 0.11, "work_of_separation_J_per_m2": 0.03, "shortest_distance_across_A": 0.01, "interface_dipole_eV": 0.01}, "definitions": {"electron_barrier_eV": "The substrate's conduction edge less the Fermi level.", "hole_barrier_eV": "The Fermi level less the substrate's valence edge.", "work_of_separation_J_per_m2": "The energy to part the interface into two relaxed slabs, with the film still strained.", "shortest_distance_across_A": "The shortest distance between an atom of the substrate and one of the film.", "interface_dipole_eV": "How far joining raises the film's levels against the substrate's, from where a common vacuum level puts them.", "standard_errors": "Rough allowances for tied endings, a field in a slab, charge in r²SCAN's bands or a semimetal's gap on the k-mesh. They aren't statistical, and leave out the method's own error."}, "search": ["the learned potential PET-MAD, with D3's dispersion, relaxed 32 placings of 2 pairs of endings, and has a work of separation of 3.20 J/m² for this one, against its own bare slabs", "HfZrO₄ ends, before relaxing and in one cell of its face, in O, O at 0.5 Å, Zr at 1.1 Å, Zr at 1.4 Å (the cut goes through a plane of O₂, and leaves it partly filled, with O)", "TaP ends, before relaxing and in one cell of its face, in Ta, P at 0.9 Å, Ta at 2.8 Å", "HfZrO₄'s indices are on its ordered cell's axes, and its (001) is the (100) face of its parent ferroelectric hafnia"], "other_endings": ["ranked 0.06 J/m² behind, before the first pair was started again, was the pair with HfZrO₄ ending in O, O at 0.5 Å, Hf at 1.0 Å, Hf at 1.4 Å (the cut goes through a plane of O₂, and leaves it partly filled, with O)", "only the first pair of endings was started again, so the others' values aren't given", "another pair of endings tied with the first, in that ranking or in the potential's alone"], "bonding": "shortest distance across 1.98 Å (Ta–O, the film's atom first); contacts within 1.17 times their covalent radii and 0.7 Å of both atoms' shortest: Ta–O 11.8 per nm² at 1.98–2.31 Å", "structure": {"cell_A": [[5.039, 5.06, 0.0], [-5.039, 5.06, 0.0], [0.0, 0.0, 48.0]], "symbols": "O O Hf Hf O O O O Zr Zr O O O O Hf Hf O O O O Zr Zr O O O O Hf Hf O O O O Zr Zr O O O O Hf Hf O O O O Zr Zr O O O O Hf Hf O O O O Zr Zr O O O O Hf Hf O O O O Zr Zr O O O O Hf Hf O O O O Zr Zr O O O O Hf Hf O O O O Zr Zr O O P Ta P Ta P Ta P Ta P Ta P Ta P Ta P Ta P Ta P Ta P Ta P Ta P Ta P Ta P Ta P Ta P Ta P Ta P Ta P Ta P Ta P Ta P Ta P Ta P Ta", "substrate_atoms": 96, "positions_from_the_learned_potential_A": [[0.01, 6.28, 6.54], [2.49, 3.9, 6.73], [1.21, 2.5, 7.47], [3.81, 5.09, 7.65], [-2.33, 6.63, 8.34], [0.1, 3.77, 8.58], [0.1, 1.25, 9.12], [2.78, 4.21, 9.46], [-1.21, 7.57, 10.08], [1.19, 5.07, 10.37], [-2.87, 6.83, 10.96], [-0.18, 8.85, 11.39], [-0.2, 6.32, 11.7], [2.17, 4.34, 12.18], [1.16, 2.52, 12.7], [3.87, 5.05, 13.03], [-2.18, 6.87, 13.56], [0.2, 3.78, 14.08], [0.19, 1.25, 14.25], [2.89, 4.36, 14.79], [-1.18, 7.57, 15.32], [1.18, 5.04, 15.66], [-2.9, 6.89, 16.19], [-0.2, 8.84, 16.73], [-0.21, 6.31, 16.9], [2.17, 4.34, 17.42], [1.16, 2.52, 17.95], [3.87, 5.05, 18.28], [-2.18, 6.87, 18.8], [0.2, 3.78, 19.33], [0.19, 1.25, 19.5], [2.9, 4.36, 20.04], [-1.18, 7.57, 20.57], [1.18, 5.04, 20.9], [-2.9, 6.89, 21.43], [-0.18, 8.87, 21.9], [-0.24, 6.33, 22.24], [2.19, 4.26, 22.68], [1.16, 2.51, 23.19], [3.85, 5.06, 23.47], [-2.36, 6.77, 24.43], [0.16, 3.72, 24.6], [0.13, 1.23, 24.87], [2.89, 4.35, 25.29], [-0.86, 7.96, 25.92], [1.14, 4.84, 26.16], [-1.66, 6.52, 27.2], [0.67, 9.03, 26.8], [0.01, 1.22, 6.54], [-2.55, 3.9, 6.73], [1.21, 7.56, 7.47], [-1.23, 5.09, 7.65], [2.71, 6.63, 8.34], [0.1, 8.83, 8.58], [0.1, 6.31, 9.12], [-2.26, 4.21, 9.46], [-1.21, 2.51, 10.08], [-3.85, 5.07, 10.37], [2.17, 6.83, 10.96], [-0.18, 3.79, 11.39], [-0.2, 1.26, 11.7], [-2.87, 4.34, 12.18], [1.16, 7.58, 12.7], [-1.17, 5.05, 13.03], [2.86, 6.87, 13.56], [0.2, 8.84, 14.08], [0.19, 6.31, 14.25], [-2.15, 4.36, 14.79], [-1.18, 2.51, 15.32], [-3.86, 5.04, 15.66], [2.14, 6.89, 16.19], [-0.2, 3.78, 16.73], [-0.21, 1.25, 16.9], [-2.87, 4.34, 17.42], [1.16, 7.58, 17.95], [-1.17, 5.05, 18.28], [2.86, 6.87, 18.8], [0.2, 8.84, 19.33], [0.19, 6.31, 19.5], [-2.14, 4.36, 20.04], [-1.18, 2.51, 20.57], [-3.86, 5.04, 20.9], [2.14, 6.89, 21.43], [-0.18, 3.79, 22.01], [-0.2, 1.27, 22.18], [-2.83, 4.35, 22.7], [1.18, 7.59, 23.17], [-1.17, 5.05, 23.62], [2.8, 6.81, 24.08], [0.08, 8.81, 24.33], [0.16, 6.29, 24.93], [-2.19, 4.27, 25.33], [-1.34, 2.43, 25.86], [-3.4, 5.69, 26.14], [2.07, 6.59, 26.78], [-0.45, 3.78, 27.25], [-0.06, 7.18, 41.46], [-4.1, 4.14, 40.45], [-0.57, 8.7, 38.51], [1.45, 7.69, 37.49], [-4.09, 4.15, 35.58], [-0.06, 7.18, 34.56], [1.45, 7.69, 32.64], [-0.57, 8.7, 31.63], [-0.05, 7.17, 29.74], [-1.07, 5.16, 28.74], [-3.09, 6.17, 41.46], [2.96, 3.13, 40.45], [1.45, 2.63, 38.51], [-1.58, 6.68, 37.49], [2.96, 3.14, 35.58], [-3.08, 6.17, 34.56], [-1.57, 6.68, 32.65], [1.45, 2.63, 31.64], [-3.13, 6.13, 29.76], [0.89, 9.21, 28.76], [0.95, 4.14, 41.46], [1.95, 6.16, 40.45], [0.44, 5.66, 38.51], [2.46, 4.65, 37.49], [1.95, 6.17, 35.58], [0.95, 4.15, 34.56], [2.46, 4.66, 32.64], [0.44, 5.67, 31.66], [0.97, 4.18, 29.76], [-0.02, 2.2, 28.73], [-2.08, 3.13, 41.46], [-1.07, 5.15, 40.45], [-2.58, 4.65, 38.51], [-0.57, 3.64, 37.49], [-1.07, 5.16, 35.58], [-2.08, 3.14, 34.56], [-0.56, 3.64, 32.65], [-2.58, 4.65, 31.66], [-2.1, 3.15, 29.73], [1.98, 6.18, 28.75], [3.97, 5.15, 41.46], [-0.06, 2.12, 40.45], [-1.58, 1.62, 38.51], [0.44, 0.6, 37.49], [-0.06, 2.12, 35.58], [3.97, 5.16, 34.56], [0.44, 0.6, 32.64], [-1.57, 1.62, 31.63], [3.95, 5.16, 29.68], [2.9, 3.05, 28.79]], "relaxed_positions_A": [[0.01, 6.28, 6.54], [2.49, 3.9, 6.73], [1.21, 2.5, 7.47], [3.81, 5.09, 7.65], [-2.33, 6.63, 8.34], [0.1, 3.77, 8.58], [0.1, 1.25, 9.12], [2.78, 4.21, 9.46], [-1.21, 7.57, 10.08], [1.19, 5.07, 10.37], [-2.87, 6.83, 10.96], [-0.18, 8.85, 11.39], [-0.2, 6.32, 11.7], [2.17, 4.34, 12.18], [1.16, 2.52, 12.7], [3.87, 5.05, 13.03], [-2.18, 6.87, 13.56], [0.2, 3.78, 14.08], [0.19, 1.25, 14.25], [2.89, 4.36, 14.79], [-1.18, 7.57, 15.32], [1.18, 5.04, 15.66], [-2.9, 6.89, 16.19], [-0.2, 8.84, 16.73], [-0.21, 6.31, 16.9], [2.17, 4.34, 17.42], [1.16, 2.52, 17.95], [3.87, 5.05, 18.28], [-2.18, 6.87, 18.8], [0.2, 3.78, 19.33], [0.19, 1.25, 19.5], [2.9, 4.36, 20.04], [-1.18, 7.57, 20.57], [1.18, 5.04, 20.9], [-2.9, 6.89, 21.43], [-0.19, 8.87, 21.87], [-0.24, 6.33, 22.21], [2.18, 4.27, 22.67], [1.15, 2.5, 23.21], [3.83, 5.08, 23.48], [-2.35, 6.78, 24.4], [0.15, 3.73, 24.57], [0.13, 1.24, 24.87], [2.88, 4.4, 25.29], [-0.91, 7.96, 25.9], [1.11, 4.86, 26.17], [-1.6, 6.51, 27.22], [0.64, 9.03, 26.78], [0.01, 1.22, 6.54], [-2.55, 3.9, 6.73], [1.21, 7.56, 7.47], [-1.23, 5.09, 7.65], [2.71, 6.63, 8.34], [0.1, 8.83, 8.58], [0.1, 6.31, 9.12], [-2.26, 4.21, 9.46], [-1.21, 2.51, 10.08], [-3.85, 5.07, 10.37], [2.17, 6.83, 10.96], [-0.18, 3.79, 11.39], [-0.2, 1.26, 11.7], [-2.87, 4.34, 12.18], [1.16, 7.58, 12.7], [-1.17, 5.05, 13.03], [2.86, 6.87, 13.56], [0.2, 8.84, 14.08], [0.19, 6.31, 14.25], [-2.15, 4.36, 14.79], [-1.18, 2.51, 15.32], [-3.86, 5.04, 15.66], [2.14, 6.89, 16.19], [-0.2, 3.78, 16.73], [-0.21, 1.25, 16.9], [-2.87, 4.34, 17.42], [1.16, 7.58, 17.95], [-1.17, 5.05, 18.28], [2.86, 6.87, 18.8], [0.2, 8.84, 19.33], [0.19, 6.31, 19.5], [-2.14, 4.36, 20.04], [-1.18, 2.51, 20.57], [-3.86, 5.04, 20.9], [2.14, 6.89, 21.43], [-0.19, 3.79, 21.98], [-0.2, 1.27, 22.17], [-2.85, 4.36, 22.67], [1.16, 7.59, 23.19], [-1.17, 5.05, 23.61], [2.8, 6.84, 24.06], [0.07, 8.83, 24.31], [0.16, 6.3, 24.89], [-2.19, 4.28, 25.29], [-1.32, 2.45, 25.85], [-3.37, 5.67, 26.14], [2.1, 6.6, 26.78], [-0.5, 3.77, 27.27], [-0.07, 7.18, 41.53], [-4.1, 4.15, 40.52], [-0.57, 8.71, 38.58], [1.44, 7.7, 37.56], [-4.1, 4.16, 35.65], [-0.07, 7.19, 34.63], [1.45, 7.7, 32.71], [-0.57, 8.71, 31.67], [-0.03, 7.2, 29.74], [-1.07, 5.16, 28.75], [-3.09, 6.17, 41.53], [2.95, 3.13, 40.52], [1.44, 2.64, 38.58], [-1.58, 6.68, 37.56], [2.96, 3.14, 35.65], [-3.09, 6.18, 34.63], [-1.58, 6.69, 32.71], [1.45, 2.64, 31.68], [-3.13, 6.14, 29.79], [0.87, 9.28, 28.73], [0.94, 4.15, 41.53], [1.95, 6.17, 40.52], [0.43, 5.67, 38.58], [2.45, 4.66, 37.56], [1.95, 6.18, 35.65], [0.94, 4.15, 34.63], [2.46, 4.67, 32.71], [0.44, 5.68, 31.68], [0.98, 4.19, 29.79], [-0.01, 2.22, 28.76], [-2.08, 3.14, 41.53], [-1.08, 5.16, 40.52], [-2.59, 4.66, 38.58], [-0.57, 3.65, 37.56], [-1.07, 5.17, 35.65], [-2.08, 3.14, 34.63], [-0.56, 3.65, 32.71], [-2.58, 4.66, 31.68], [-2.13, 3.14, 29.73], [2.01, 6.13, 28.74], [3.96, 5.16, 41.53], [-0.07, 2.12, 40.52], [-1.58, 1.62, 38.58], [0.43, 0.61, 37.56], [-0.07, 2.13, 35.65], [3.97, 5.17, 34.63], [0.44, 0.61, 32.71], [-1.58, 1.63, 31.67], [3.96, 5.17, 29.76], [2.9, 3.05, 28.79]], "largest_force_eV_per_A": 0.067}, "notes_on_the_results": {"warnings": ["HfZrO₄'s bare levels, and so the dipole, are those of its partly filled plane, and may be far from a real surface's. So may the line-up, where the crystals hardly bond.", "TaP has few states at its Fermi level, which its faces, strain or doping can therefore move, and it's calculated without spin–orbit coupling.", "The joined cell has rearranged, moving an atom of O in HfZrO₄ by 1.5 Å, and another search could end elsewhere.", "Alone, the slab of TaP has rearranged, moving an atom of Ta by 2.0 Å. Its bare levels are that slab's, and the work is measured against it.", "The new slab is one more start, and not a search of the face's reconstructions, and the second joined cell is one more placing. A lower joined cell would have a higher work, and could have another line-up and dipole. The comparison with measurements had each search's own bare slabs and joined cell, so it doesn't test a work that is found this way.", "The pairs of endings were ranked before this one was started again, and another could come first if it were too. The standard errors don't allow for that."]}, "run_times": ["structure search with the learned potential PET-MAD and D3 (146 atoms): 243 s on 16 vCPUs (Intel Xeon).", "r²SCAN+rVV10 potentials and edges of a bulk crystal in our DFT code (12 atoms): 9 s on 16 vCPUs (AMD EPYC).", "HSE06 band edges of a bulk crystal in our DFT code (12 atoms): 15 s on 16 vCPUs (Intel Xeon).", "r²SCAN+rVV10 relaxation of a slab in our DFT code, 5 runs (50 to 146 atoms): 53 to 494 s each on 16 vCPUs (AMD EPYC).", "r²SCAN+rVV10 single point of a slab in our DFT code, 2 runs (146 atoms): 390 to 442 s each on 60 vCPUs (AMD EPYC).", "r²SCAN+rVV10 single point of a slab in our DFT code, 3 runs (50 to 96 atoms): 75 to 504 s each on 16 vCPUs (AMD EPYC, Intel Xeon).", "r²SCAN+rVV10 single point of a slab in our DFT code, 2 runs (146 atoms): 333 to 417 s each on 60 vCPUs (AMD EPYC).", "r²SCAN+rVV10 single point of a slab in our DFT code (96 atoms): 191 s on 32 vCPUs (AMD EPYC).", "r²SCAN+rVV10 single point of a slab in our DFT code, 2 runs (50 atoms): 93 to 100 s each on 16 vCPUs (AMD EPYC).", "potentials and band edges of a bulk crystal in our DFT code, in r²SCAN+rVV10 (12 atoms): 9 s on 16 vCPUs (AMD EPYC).", "r²SCAN+rVV10 relaxation of a slab in our DFT code (50 atoms): 88 s on 8 vCPUs (Intel Xeon).", "search of a film's placings with the learned potential PET-MAD and D3 (146 atoms): 124 s on 16 vCPUs (AMD EPYC).", "r²SCAN+rVV10 relaxation of a slab in our DFT code (146 atoms): 1,679 s on 16 vCPUs (Intel Xeon).", "HSE06 band edges of HfZrO₄, at listed points and over the zone, in our DFT code (12 atoms): 19 s on 16 vCPUs (AMD EPYC)."]}